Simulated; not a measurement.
{"formula": "Fe6AlSi5", "space_group": "Immm", "property": "a calculation that gave no result", "of": {"calculation": "a search for hops corrected by DFT", "settings": {"ion": "Fe", "by": "interstitial", "directions": 1}}, "method": {"name": "a search for hops corrected by DFT, for the crystal as relaxed in r²SCAN", "program": "UPET 0.3.1, and the DFT code"}, "structure": {"cell": {"a": 3.873, "b": 5.481, "c": 11.617}, "sites": [["Fe", "4g", 0, 0.2584, 0], ["Fe", "8l", 0, 0.2457, 0.3302], ["Al", "2b", 0, 0.5, 0.5], ["Si", "2c", 0.5, 0.5, 0], ["Si", "4i", 0, 0, 0.1636], ["Si", "4j", 0.5, 0, 0.3326]], "relaxed_in": "r²SCAN", "starting_structure": "a guess, made by putting other elements into another crystal's structure, and relaxing or resizing it with learned potentials"}, "ground_state": {"method": "r²SCAN", "program": "dft", "energy_above_hull_meV_per_atom": 0, "magnetic_order": "none"}, "notes_on_the_results": {"notes": ["No barrier is given for interstitial Fe, since DFT didn't settle the saddle in 10 steps from the learned potential's structure. The search ran in the learned potential PET-MAD, in a supercell of 96 atoms that repeats every 9.5 Å, with the crystal's lattice held. The interstitial is neutral, since the crystal is a metal. As the potential relaxes it in this supercell, without DFT, the interstitial can rest in several forms. Form A is a pair of Fe atoms 1.91 Å apart that share one Fe1 site. Form B, which is 0.41 eV higher, is at (0.00, 0.00, 0.39), with 2 Fe at 1.95 Å and 3 Si at 1.96 to 2.19 Å. Form C, which is 0.43 eV higher, is a pair of Fe atoms 1.90 Å apart that share one Fe2 site. Form D, which is 0.44 eV higher, is at (0.00, 0.50, 0.28), with 2 Fe at 1.94 Å and 3 Si at 1.96 to 2.19 Å. In r²SCAN, form A is the lowest, and form B is 0.31 eV higher, form D is 0.35 eV higher and form C is 0.42 eV higher. Energies are counted from the interstitial's lowest form, and the potential's values, in the same supercell, are in brackets. Those values, all of the potential's other figures below and the lengths of the hops come from structures that the potential relaxed and DFT didn't. The interstitial's hops calculated in r²SCAN are one from form D to form C, in which 2 atoms move together, by 0.95 and 0.84 Å, with its saddle at 0.87 eV (0.67); one from form B to form C, in which 2 atoms move together, by 0.95 and 0.79 Å, at 2.34 eV (0.58). DFT's steps broke off before they had settled the saddle at 2.34 eV and the saddle at 0.87 eV, so each of those energies is only the last step's, and is no result. The potential's own energies, on structures that it relaxed and DFT didn't, give 0.67 eV in this supercell. DFT has no energy for the saddle that limits the path, so none of its figures counts as a value. The potential's own figures are also in doubt, since the interstitial's forms shift against each other by 0.25 eV between supercells of 96 and 288 atoms. Within one search, any second potential only recalculates the energies, with no atom moved, and its figures aren't given here."]}, "run_times": {"this_calculation": ["The learned potential PET-MAD, relaxations and nudged elastic bands for an interstitial's hops, then single points of the smaller cell in PET-OMat (97 atoms, at least 17 paths, minima and saddles relaxed again with 289 atoms): 3.7 h on 16 vCPUs (AMD EPYC).", "The learned potential PET-MAD, finite-difference Hessian to precondition DFT's steps, 6 runs (97 atoms): 75 to 89 s each on 4 vCPUs (Intel Xeon), summing to 8.2 min.", "r²SCAN single point, 30 runs (97 atoms, 60 k-points): 96 s to 3.9 min each on 16 vCPUs, summing to 79 min.", "Together these used 81 vCPU-hours."]}}